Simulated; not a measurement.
{"film": "amorphous In–Ga–Zn oxide (In:Ga:Zn = 1:3:6)", "defect": "two H in an oxygen vacancy", "series": "Pairs of H in oxygen vacancies in amorphous In–Ga–Zn oxide (In:Ga:Zn = 1:3:6), from site to site", "method": "Plane-wave PAW DFT in our DFT code, at the one k-point (¼, ¼, ¼) and at the film's own fixed lattice. r²SCAN found the structures, with the middle of a smooth cutoff at 330 eV in the searches and then at 540 eV. HSE06, DD-PBE0 and HISS are single points at those structures, at 510 eV. DD-PBE0 has 1/ε∞ = 0.288 of exact exchange, by the film's calculated ε∞, and HISS is a double range-separated hybrid. An even number of electrons was relaxed without spin, and then tested for a lower magnetic state in r²SCAN, but in the hybrids only at saddles with a narrow gap. \"HSE06, relaxed\" is no single point, but has each structure converged again in HSE06. At each charge DFT relaxed starting structures about the site, and for a full shell that stayed there a learned potential proposed more. The lowest form at the site was taken, which needn't be the lowest in the cell. Where hops were searched, it then settled, step by step, into any lower minimum that it reaches with its electrons kept, either over less than 0.2 eV or, if that minimum is no hop away, by a way no higher than its lowest hop. Values are for the settled form unless they say otherwise. At charge 0 only forms with both H on metals were searched, and others may lie lower. At +2, which was searched less widely, the pair is H₂, or one H on metal with a hydroxyl near it. A hop moves an O or H by over 1.5 Å to another site, or changes what an H is bonded to. It keeps any trapped electrons at every minimum and saddle on its way, and in r²SCAN has a barrier back of at least 0.15 eV. Its barrier is r²SCAN's highest saddle over the start, with no zero-point energy or correction for images. Where it has several, those within 0.1 eV of that one were tested too, and some lower ones, as where its prefactor is large. Its rate adds the waiting time over any of them that lengthens the wait by a quarter or more in some method. An untested one may still be the slowest. A rate is along that one way, and counts no time in any minimum but the start. A hop's end may fall further. A single hop may be undone, so these aren't the activation energies of diffusion. Climbing-image nudged elastic bands (NEBs) ran towards the likeliest neighbouring minima. A saddle was sought at each hump, and any that converged was relaxed down both sides, until saddles, or NEBs with no hump, joined the two ends, or a few rounds had run. The lowest hops found are given, with each sort of end in turn. Rates are from harmonic transition-state theory with quantum modes and no thermal expansion, times Skodje and Truhlar's tunnelling factor for a parabolic barrier. A prefactor is one saddle's rate divided by exp(−barrier/kT), so it includes the zero-point energy, which the barrier leaves out. Every method's rate has r²SCAN's prefactor, in which any other mode within 15 cm⁻¹ of zero counts as 15. The modes are the whole cell's, at the lower cutoff. Structures and charges are r²SCAN's. In, Ga and Zn count as bonded to O within 2.65, 2.35 and 2.5 Å, and to H within 2.45, 2.2 and 2.25. A bond to O is broken or made if it passes that by 0.15 Å on both sides. Coordinates are in Å from the O, the vacant site, the H or the middle of two H.", "film's_making": "The film is modelled by 8 cubic, periodic and stoichiometric cells of 154 atoms, with no surface and no hydrogen of their own. A learned potential cooled each from a melt, at 10 K/ps from 1,900 to 700 K, at no pressure. r²SCAN relaxed the cells to zero pressure, though a cube keeps a shear stress of about 1 GPa, and aged them: it put a vacancy (neutral, and +2) or a proton at each O, or a hydride beside each metal atom, relaxed, undid that and relaxed again, and kept any form that was over 0.04 eV lower with no O–O or metal–metal bond. A wider search can still find lower ones. A sputtered or ALD film isn't made so, and its structure may differ.", "known_errors": "At 34 sites r²SCAN's search was repeated with twice the effort and another seed. Of their 50 lowest barriers, 37 stayed within 0.05 eV. The rest moved by a median of 24%, and three several-fold, mostly as the defect began in another form. At the full cutoff and with opposite finite differences, 12 hops' r²SCAN prefactors moved by 0.08 of a decade (root mean square; 20%), but the harmonic approximation itself wasn't tested. Converged again in cells eight times as large, in r²SCAN at the lower cutoff, 61 barriers moved by 0.10 eV (root mean square; 12% of their mean), and most where the defect rearranges the film widely. Nine more had saddles whose filled level lay over r²SCAN's conduction edge or within 0.3 eV of it, and at least four of those ionised. Even with their electrons kept at the defect, the nine fell by 25% on average (17% in HSE06 at those structures), and two by over 75%. At the same structures, 31 r²SCAN barriers differed in VASP by 0.05 eV (root mean square; 6%). Against the RPA at the same structures, 36 barriers of defects with H were on average 12% lower in r²SCAN, and 7 to 8% in HSE06 and DD-PBE0, while HISS's scattered by 12%. For 24 of bare vacancies, the root mean square difference was 5% in HSE06 and DD-PBE0, 10% in r²SCAN and 14% in HISS.", "lab_check": "We found no measured barrier or rate that is known to be this defect's, so these values are unchecked. Models of films' anneals and transistors' drift that were built on like calculations have missed their tests against measurements.", "cell": {"atoms": "In7 Ga21 Zn42 O84", "side_Å": 12.47, "film's_density_g/cm³": 5.44}, "site": "cell 4, site 70 (GaZn3), an O that was chosen at random, apart from its cell's others, but its defect then led to a lower form of the cell, in which it needn't be a typical one", "charges": [{"charge": "0", "start": {"vacant_O_site_in_the_perfect_film": {"its_metals_(and_how_many_O_each_has)": "Ga at 1.90 Å (4 O), Zn at 1.92 Å (4 O), Zn at 1.97 Å (4 O), Zn at 2.18 Å (5 O)", "Bader_charge_e": -1.29, "electron's_potential_energy_over_the_mean_at_O_eV": -0.54}, "hydrogen_is": "two H on metals", "hydrogen": [{"nearest_O_Å": 2.656, "its_metals": "Ga at 1.62 Å (3 O), Zn at 1.84 Å (3 O)", "other_H_Å": 2.402, "Bader_charge_e": -0.45}, {"nearest_O_Å": 2.507, "its_metals": "Zn at 1.58 Å (3 O), Zn at 1.68 Å (4 O)", "other_H_Å": 2.402, "Bader_charge_e": -0.4}]}, "search": "31 relaxations at neighbouring places, 18 NEBs and 23 saddles", "ionising": "It can give electrons to the conduction band, as it becomes one H on metal and a hydroxyl. In r²SCAN the lowest such way found has its top 1.82 eV over the start. That is only an upper bound, and has no rate, since the band lies well over its true edge at this k-point.", "hops": [{"hop": "from two H on metals to one H on metal and a hydroxyl", "saddles_on_the_way": 2, "H_moves_Å": [0.28, 2.2], "film's_change": {"furthest_move": "Ga by 0.80 Å", "move_over_0.5_Å": "1 Ga and 2 Zn", "bonds_broken": "2 Zn–O", "bonds_made": "1 Ga–O"}, "saddle": {"its_unstable_mode_moves_most": "H", "hydrogen": [{"nearest_O_Å": 2.774, "its_metals": "Zn at 1.70 Å (3 O), Zn at 1.71 Å (2 O)", "other_H_Å": 3.33, "Bader_charge_e": -0.45}, {"nearest_O_Å": 1.369, "next_O_Å": 2.68, "between_those_O_Å": 2.98, "nearest_O's_metals": "Zn at 1.94 Å (4 O), Zn at 1.97 Å (4 O), Zn at 1.98 Å (4 O)", "its_metals": "Zn at 1.80 Å (2 O), Zn at 1.94 Å (4 O)", "other_H_Å": 3.33, "Bader_charge_e": 0.03}], "atoms_within_3.5_Å_of_the_moving_H_xyz": "H 0.00 0.00 0.00; O -0.09 1.36 -0.16; Zn 1.29 -1.23 0.24; Zn -1.19 -1.46 0.48; Zn -1.68 1.31 0.95; Zn 0.77 1.60 -1.92; O 2.49 0.33 0.94; Zn 1.51 2.19 0.64; O -2.91 -0.19 0.60; O 0.73 -0.03 -2.97; O -1.93 -2.09 -1.39; O -0.36 -1.65 2.75; O 2.68 -1.36 -1.33; H 1.60 -2.77 0.91; Zn -0.59 -1.95 -2.77", "imaginary_wavenumber_cm⁻¹": 1146}, "end": {"hydrogen_is": "one H on metal and a hydroxyl", "hydrogen": [{"nearest_O_Å": 2.755, "its_metals": "Zn at 1.69 Å (3 O), Zn at 1.75 Å (2 O)", "other_H_Å": 3.815, "Bader_charge_e": -0.46}, {"nearest_O_Å": 1.008, "next_O_Å": 2.67, "between_those_O_Å": 3.01, "nearest_O's_metals": "Zn at 2.03 Å (4 O), Zn at 2.04 Å (4 O), Zn at 2.06 Å (4 O)", "other_H_Å": 3.815, "Bader_charge_e": 0.48}], "trapped_electrons": {"of_the_highest_filled_level": "Zn with 3 O has 18% (and gains 0.50 e), Zn with 2 O has 17% (and gains 0.62 e)", "closest_of_those_metals": "Zn–Zn at 2.43 Å, against 2.89 in the perfect film"}}, "end_over_the_start_eV": {"r²SCAN": 0.43, "HSE06": 0.32, "DD-PBE0": 0.34, "HISS": 0.44, "HSE06, relaxed": 0.32}, "barrier_eV": {"r²SCAN": 0.77, "HSE06": 0.76, "DD-PBE0": 0.79, "HISS": 0.92, "HSE06, relaxed": 0.76}, "barrier's_range_across_methods": {"eV": 0.16, "percent_of_their_mean": 20}, "zero-point_change_eV": -0.07, "rates": {"100 °C": {"prefactor_THz": 29.0, "log10_of_the_rate_per_second": {"r²SCAN": 3.1, "HSE06": 3.2, "DD-PBE0": 2.7, "HISS": 1.1, "HSE06, relaxed": 3.2}, "range_in_decades": 2.1, "H's_rate_over_D's": 4.1}, "250 °C": {"prefactor_THz": 10.0, "log10_of_the_rate_per_second": {"r²SCAN": 5.6, "HSE06": 5.7, "DD-PBE0": 5.4, "HISS": 4.2, "HSE06, relaxed": 5.7}, "range_in_decades": 1.5, "H's_rate_over_D's": 2.4}, "400 °C": {"prefactor_THz": 6.8, "log10_of_the_rate_per_second": {"r²SCAN": 7.1, "HSE06": 7.1, "DD-PBE0": 6.9, "HISS": 6.0, "HSE06, relaxed": 7.1}, "range_in_decades": 1.2, "H's_rate_over_D's": 2.0}}}, {"hop": "from two H on metals to H₂", "saddles_on_the_way": 1, "H_moves_Å": [1.2, 2.85], "film's_change": {"furthest_move": "Ga by 0.91 Å", "move_over_0.5_Å": "1 Ga and 1 Zn", "bonds_broken": "1 Zn–O", "bonds_made": "1 Ga–O"}, "saddle": {"its_unstable_mode_moves_most": "H", "hydrogen": [{"nearest_O_Å": 2.732, "its_metals": "Zn at 1.66 Å (3 O)", "other_H_Å": 1.048, "Bader_charge_e": -0.31}, {"nearest_O_Å": 2.562, "its_metals": "Zn at 1.76 Å (2 O), Zn at 2.03 Å (4 O), Zn at 2.21 Å (3 O)", "other_H_Å": 1.048, "Bader_charge_e": -0.02}], "atoms_within_3.5_Å_of_the_moving_H_xyz": "H 0.00 0.00 0.00; H 0.57 -0.81 0.33; Zn 0.15 1.72 -0.36; Zn -1.95 0.57 -0.04; Zn 0.35 -2.05 -0.74; O -1.13 0.45 2.25; Ga 0.42 -0.34 2.79; O -0.39 -1.40 -2.50; O 1.97 0.82 -1.96; O 1.77 2.62 0.34; O -2.64 0.01 -1.94; O 0.26 -2.09 2.73; O 2.18 -2.17 -1.58; O -3.31 -0.74 0.71; Ga 3.09 -0.57 -1.49; O 1.97 0.78 2.77", "imaginary_wavenumber_cm⁻¹": 595}, "end": {"hydrogen_is": "H₂", "hydrogen": [{"nearest_O_Å": 2.141, "other_H_Å": 0.754, "Bader_charge_e": 0.09}, {"nearest_O_Å": 2.668, "other_H_Å": 0.754, "Bader_charge_e": -0.12}], "trapped_electrons": {"of_the_highest_filled_level": "Zn with 3 O has 18% (and gains 0.54 e), Zn with 4 O has 15% (and gains 0.43 e), Zn with 3 O has 7% (and gains 0.20 e)", "closest_of_those_metals": "Zn–Zn at 2.43 Å, against 2.89 in the perfect film"}}, "end_over_the_start_eV": {"r²SCAN": 0.75, "HSE06": 0.73, "DD-PBE0": 0.76, "HISS": 0.85, "HSE06, relaxed": 0.73}, "barrier_eV": {"r²SCAN": 1.26, "HSE06": 1.33, "DD-PBE0": 1.37, "HISS": 1.47, "HSE06, relaxed": 1.34}, "barrier's_range_across_methods": {"eV": 0.2, "percent_of_their_mean": 15}, "zero-point_change_eV": -0.06, "rates": {"100 °C": {"prefactor_THz": 11.0, "log10_of_the_rate_per_second": {"r²SCAN": -4.0, "HSE06": -5.0, "DD-PBE0": -5.5, "HISS": -6.8, "HSE06, relaxed": -5.0}, "range_in_decades": 2.8, "H's_rate_over_D's": 2.8}, "250 °C": {"prefactor_THz": 5.7, "log10_of_the_rate_per_second": {"r²SCAN": 0.6, "HSE06": -0.1, "DD-PBE0": -0.5, "HISS": -1.4, "HSE06, relaxed": -0.1}, "range_in_decades": 2.0, "H's_rate_over_D's": 2.0}, "400 °C": {"prefactor_THz": 4.2, "log10_of_the_rate_per_second": {"r²SCAN": 3.2, "HSE06": 2.6, "DD-PBE0": 2.3, "HISS": 1.6, "HSE06, relaxed": 2.6}, "range_in_decades": 1.5, "H's_rate_over_D's": 1.7}}}, {"hop": "H moves among the metals", "saddles_on_the_way": 2, "H_moves_Å": [0.15, 4.45], "film's_change": {"furthest_move": "O by 1.04 Å", "move_over_0.5_Å": "1 O and 1 Zn", "bonds_broken": "2 Zn–O", "bonds_made": "1 Zn–O"}, "saddle": {"its_unstable_mode_moves_most": "H", "hydrogen": [{"nearest_O_Å": 2.525, "its_metals": "Ga at 1.61 Å (3 O), Zn at 1.83 Å (3 O)", "other_H_Å": 4.795, "Bader_charge_e": -0.44}, {"nearest_O_Å": 2.361, "its_metals": "Zn at 1.64 Å (3 O), Zn at 2.02 Å (4 O)", "other_H_Å": 4.795, "Bader_charge_e": -0.42}], "atoms_within_3.5_Å_of_the_moving_H_xyz": "H 0.00 0.00 0.00; Zn -0.29 1.22 1.06; Zn -0.20 -1.51 1.34; O 1.68 1.43 0.85; O -0.82 -2.27 -0.45; O -1.84 -0.39 1.60; Zn -2.35 -1.07 -0.24; Zn 2.50 -0.36 1.07; Zn 0.39 -2.09 -1.93; O 2.03 0.17 -2.09; Zn 2.20 1.77 -1.00; O 1.38 -1.16 2.50; O -0.73 1.65 -2.85; O -1.45 2.50 1.87", "imaginary_wavenumber_cm⁻¹": 204}, "end": {"hydrogen_is": "two H on metals", "hydrogen": [{"nearest_O_Å": 2.534, "its_metals": "Ga at 1.61 Å (3 O), Zn at 1.84 Å (3 O)", "other_H_Å": 6.846, "Bader_charge_e": -0.45}, {"nearest_O_Å": 2.449, "its_metals": "Zn at 1.63 Å (3 O), In at 1.97 Å (5 O)", "other_H_Å": 6.846, "Bader_charge_e": -0.45}]}, "end_over_the_start_eV": {"r²SCAN": 0.49, "HSE06": 0.5, "DD-PBE0": 0.51, "HISS": 0.55, "HSE06, relaxed": 0.5}, "barrier_eV": {"r²SCAN": 1.27, "HSE06": 1.26, "DD-PBE0": 1.27, "HISS": 1.34, "HSE06, relaxed": 1.26}, "barrier's_range_across_methods": {"eV": 0.09, "percent_of_their_mean": 7}, "zero-point_change_eV": -0.05, "rates": {"100 °C": {"prefactor_THz": 13.0, "log10_of_the_rate_per_second": {"r²SCAN": -4.0, "HSE06": -3.9, "DD-PBE0": -4.1, "HISS": -5.0, "HSE06, relaxed": -4.0}, "range_in_decades": 1.2, "H's_rate_over_D's": 1.6}, "250 °C": {"prefactor_THz": 9.7, "log10_of_the_rate_per_second": {"r²SCAN": 0.8, "HSE06": 0.9, "DD-PBE0": 0.7, "HISS": 0.1, "HSE06, relaxed": 0.8}, "range_in_decades": 0.8, "H's_rate_over_D's": 1.4}, "400 °C": {"prefactor_THz": 8.5, "log10_of_the_rate_per_second": {"r²SCAN": 3.4, "HSE06": 3.5, "DD-PBE0": 3.4, "HISS": 2.9, "HSE06, relaxed": 3.5}, "range_in_decades": 0.6, "H's_rate_over_D's": 1.3}}}]}], "note_on_the_runs": "A run of rough relaxations has up to four, with the time of all and the steps of the longest.", "run_times": ["rough r²SCAN relaxations of a search, in our DFT code, 40 runs (155 atoms): 234 to 832 s each on 8 vCPUs (AMD EPYC, Intel Xeon).", "rough r²SCAN bands, with their saddles and descents, in our DFT code, 58 runs (155 atoms): 69 to 2,089 s each on 8 vCPUs (AMD EPYC, Intel Xeon).", "r²SCAN saddle search and single point, in our DFT code, 4 runs (155 atoms): 151 to 465 s each on 8 vCPUs (AMD EPYC).", "single points in HSE06, DD-PBE0, HISS, with the search for lower states, in our DFT code, 6 runs (155 atoms): 35 to 83 s each on one H200.", "HSE06 saddle search and single point, in our DFT code, 3 runs (155 atoms): 21 to 25 s each on one H200.", "r²SCAN relaxation and single point, in our DFT code, 3 runs (155 atoms): 130 to 235 s each on 8 vCPUs (AMD EPYC).", "HSE06 relaxation and single point, in our DFT code, 3 runs (155 atoms): 19 to 21 s each on one H200.", "the whole cell's rough r²SCAN force constants, by finite differences, in our DFT code, 4 runs (155 atoms): 136 to 147 s each on one H200."]}